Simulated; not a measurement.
{"reaction": "W(NH2)3F3 + NH3 → W(NH2)4F2 + HF", "what": "Protolysis in the gas: the NH2 of NH3 takes the place of F on W, and that leaves with its H.", "about": "One reaction of two uncharged molecules in the gas. The first is a precursor for atomic layer or chemical vapour deposition, a fragment of one or the product of its earlier exchanges, and the other a co-reactant, etchant, by-product or radical that it may meet. Such reactions run where doses overlap, and are only analogues of those on a surface. The reaction was listed by rule, so the same pair may react faster in another way, and its molecules may never have been made. Each is taken as a monomer, though some, such as BH3 and many of Al's, dimerise. Formulas show which atoms are joined, and no multiple bonds.", "method": {"program": "PySCF 2.15.1, in Gaussian basis sets with density fitting. Elements beyond Kr have scalar-relativistic core potentials, and lighter ones no relativity.", "search": "The learned potential OrbMol-v2 searched each molecule's shapes, conformers and spins. It sought the path from random guesses with the bonds half made, and by drawing the free molecules together, and followed each saddle down on both sides. Isomers of one complex are taken to interconvert freely.", "structures": "The lowest few forms of each molecule and the lowest path's saddles were relaxed in ωB97X-D3(BJ), in def2-TZVP with def2-SVP on C and H. So were that path's intermediates, and the reactants' complex and the deepest one where the potential binds them by over 34 kJ/mol, in one whole spin. That functional also gave the harmonic vibrations (by finite differences), the dipoles, the Mayer bond orders and the Hirshfeld charges, whose free atoms are spherical, spin-restricted Hartree–Fock ones.", "energies": "Single points on those structures in def2-TZVPD, with no counterpoise correction. ωB97M-V is the main method, and each molecule has the spin that is lowest in it. Open shells are unrestricted, and so is a singlet saddle, pair's complex or molecule with a partly filled d shell, where ωB97X-D3(BJ) finds that lower. Those states were tested for stability only in that functional, from which the others start. The d⁰ molecules of Cr, Ru and Os were tested too, unless a doubt says otherwise, but are taken as open shells only where all four functionals prefer that by 8 kJ/mol or more, since exact exchange favours it. Other singlet molecules are restricted and untested. r²SCAN has no exact exchange, and usually puts barriers too low. Spin–orbit coupling is left out, but for the levels of free O, OH and halogen atoms, which are from separate first-order PBE0 runs in our DFT code.", "CCSD(T)": "On restricted Hartree–Fock orbitals with a frozen core, in def2-TZVPP, plus MP2's change on going to def2-QZVPP. It isn't extrapolated to a complete basis. Transition metals' outer s and p shells, and the d shells of Ga to Br and In to I, are correlated in these valence bases with no counterpoise correction, which overbinds their saddles and complexes (by up to 26 kJ/mol, or 39%, in a few tests in MP2).", "thermal_terms": "Ideal gases at 1 bar, of rigid rotors with unscaled harmonic vibrations, each in one conformer. The entropy of modes under about 100 cm⁻¹ is damped by Grimme's formula. All the methods share these terms.", "rates": "Transition-state theory from the free reactants over each saddle, with Eckart's tunnelling. That is in series with their meeting, as hard spheres 5 Å across, and with the products' parting, by detailed balance with such a meeting (or for a single product, with its falling apart at kT/h). They're forward rates, in the limit of high pressure, with any complex in a steady state. An error of 10 kJ/mol changes one eightfold at 300 °C. The shared entropies' error can be tenfold too, and isn't in the spread."}, "known_errors": ["Against measurements on small molecules, ωB97M-V missed three of our five marks. Its reaction enthalpies are off by 7 kJ/mol on average (8%) in 27 cases with no transition metal, which passed, and by 20 (24%) in 14 with one, which missed. Its 16 rates of abstraction are off threefold on average, which passed. Its 12 other rates are off twentyfold, and their changes between like cases by 106%, which missed. The worst are its only two of transition metals: Ti(NMe2)4 with NH3 is ten million times too slow, for no known reason, and Fe(CO)4 with H2, which changes spin, 20,000 times too fast. Its 20 activation energies are off by 7 kJ/mol (42%), which missed. In that order CCSD(T), which lacks that Ti case, is off by 6%, 16%, elevenfold, eightfold and 21%. Four more cases have no calculated rate. Nearly all the rates are of silanes and germanes, and none is of Mo, W, Ru, Rh or Ir, nor of an exchange between centres, a silylation, an addition to an oxo or a transfer of O.", "In 47 random cases with a rate, most of them small, a separate search from other random starts gave one over ten times higher in 1 (2%), by 300,000 times, and over ten times lower in 2.", "DFT refines only the potential's lowest saddle for a stage, unless that fails. "], "molecules": {"W(NH2)3F3": {"spin": "singlet", "reacting_bonds": ["W–F 1.90 Å, order 0.92"], "charges_e": ["W +0.80"], "dipole_D": 6.72, "symmetry_number": 3}, "NH3": {"spin": "singlet", "reacting_bonds": ["H–N 1.01 Å, order 1.00"], "dipole_D": 1.7, "symmetry_number": 3}, "W(NH2)4F2": {"spin": "singlet", "reacting_bonds": ["W–N 1.95 Å, order 1.21"], "charges_e": ["W +0.76"], "dipole_D": 2.1, "symmetry_number": 2}, "HF": {"spin": "singlet", "reacting_bonds": ["H–F 0.93 Å, order 0.97"], "dipole_D": 1.9, "symmetry_number": 1}}, "reaction_enthalpy_at_298_K_kJ_mol": {"ωB97M-V": 84.6, "PW6B95-D3(BJ)": 84.6, "PBE0-D3(BJ)": 84.0, "r²SCAN-D4": 94.6, "CCSD(T)": 80.9, "range": "13.7 kJ/mol, 16% of their mean size", "signs": "agree"}, "of_which_zero_point_kJ_mol": -4.3, "reaction_entropy_at_298_K_J_mol_K": -2.8, "ωB97M-V_reaction_free_energy_at_1_bar_kJ_mol": {"100 °C": 85.8, "200 °C": 86.1, "300 °C": 86.1, "400 °C": 86.0}, "paths": [{"whole_spin": "singlet", "tries": 200, "path": "The lowest found. A lower one may exist.", "stages": [{"saddle_between": "the reactants' complex and the products' complex, by descents on the potential, whose saddle is like this one", "imaginary_mode_cm-1": "423i", "enthalpy_over_the_free_reactants_at_298_K_kJ_mol": {"ωB97M-V": 81.5, "PW6B95-D3(BJ)": 83.4, "PBE0-D3(BJ)": 77.9, "r²SCAN-D4": 75.1, "CCSD(T)": 84.6, "range": "9.5 kJ/mol, 12% of their mean size", "signs": "agree"}, "of_which_zero_point_kJ_mol": 0.0, "entropy_at_298_K_J_mol_K": -154.4, "parting": ["W–F 2.51 Å, order 0.30", "H–N 1.30 Å, order 0.45"], "forming": ["W–N 2.12 Å, order 0.79", "H–F 1.12 Å, order 0.53"], "charge_on_the_first_reactants_atoms_e": -0.09, "structure_Å": "W 0.00 0.00 0.00; F 0.42 1.82 0.47; F 0.97 -1.45 -0.88; F -1.58 1.35 -1.42; N 1.24 -0.63 1.34; H 1.88 -1.38 1.14; H 1.25 -0.27 2.28; N -1.36 0.46 1.31; H -2.09 -0.14 1.65; H -1.45 1.42 1.60; N -1.37 -1.28 -0.51; H -1.11 -2.13 -0.98; H -2.36 -1.08 -0.50; N 0.67 0.88 -1.80; H 1.28 1.67 -1.67; H -0.56 1.26 -1.90; H 1.06 0.23 -2.47"}], "lowest_complexes_found": [{"what": "the reactants' complex", "enthalpy_over_the_free_reactants_at_298_K_kJ_mol": {"ωB97M-V": -28.0, "PW6B95-D3(BJ)": -26.1, "PBE0-D3(BJ)": -23.1, "r²SCAN-D4": -26.6, "range": "4.9 kJ/mol, 19% of their mean size", "signs": "agree"}, "entropy_at_298_K_J_mol_K": -142.8, "parting": ["W–F 1.95 Å, order 0.82", "H–N 1.01 Å, order 0.96"], "forming": ["W–N 2.32 Å, order 0.45", "H–F 2.26 Å, order 0.00"], "charge_on_the_first_reactants_atoms_e": -0.24}]}], "rates": {"°C": [100, 200, 300, 400], "log10_rate_constant_cm3_per_molecule_and_s": {"ωB97M-V": [-25.9, -23.3, -21.6, -20.4], "PW6B95-D3(BJ)": [-26.1, -23.5, -21.8, -20.5], "PBE0-D3(BJ)": [-25.5, -23.0, -21.3, -20.1], "r²SCAN-D4": [-25.0, -22.6, -21.0, -19.9], "CCSD(T)": [-26.3, -23.6, -21.9, -20.6], "range": [1.3, 1.0, 0.9, 0.7]}, "ωB97M-V_log10_chance_per_collision": [-16.6, -14.1, -12.4, -11.3], "ωB97M-V_limited_at_300_°C_by": "a saddle", "ωB97M-V_tunnelling_factor_at_the_highest_saddle": [1.1, 1.1, 1.0, 1.0]}, "run_times": ["search over shapes, conformers and spins, with the learned potential OrbMol-v2, 4 runs (2 to 15 atoms): 12 to 67 s each on 4 vCPUs (AMD EPYC).", "ωB97X-D3(BJ) relaxations and vibrations, and single points in four functionals, in PySCF, 2 runs (13 to 15 atoms): 1,450 to 1,694 s each on 8 vCPUs (AMD EPYC).", "ωB97X-D3(BJ) relaxations and vibrations, and single points in four functionals, in PySCF, 2 runs (2 to 4 atoms): 10 to 16 s each on 4 vCPUs (AMD EPYC).", "search for a reaction's path, with the learned potential OrbMol-v2, 2 runs (17 atoms): 494 to 622 s each on 16 vCPUs (AMD EPYC).", "ωB97X-D3(BJ) saddle search and vibrations, and single points in four functionals, in PySCF (17 atoms): 904 s on 16 vCPUs (AMD EPYC).", "ωB97X-D3(BJ) relaxation of a complex, its vibrations, and single points in four functionals, in PySCF (17 atoms): 1,148 s on 16 vCPUs (AMD EPYC).", "CCSD(T) in a triple-zeta basis, and MP2 in that and a quadruple-zeta one, in PySCF (17 atoms): 4,573 s on 32 vCPUs (AMD EPYC).", "CCSD(T) in a triple-zeta basis, and MP2 in that and a quadruple-zeta one, in PySCF, 2 runs (13 to 15 atoms): 1,819 to 2,957 s each on 16 vCPUs (AMD EPYC, Intel Xeon).", "CCSD(T) in a triple-zeta basis, and MP2 in that and a quadruple-zeta one, in PySCF, 2 runs (2 to 4 atoms): 4 to 8 s each on 4 vCPUs (AMD EPYC)."]}